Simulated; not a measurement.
{"material": "Fm-3m LiBr(100) on I-4 ZnGa₂Te₄(100)", "family": "junctions of semiconductors and insulators", "design": {"substrate": "ZnGa2Te4", "film": "LiBr", "fit": 1}, "method": "One abrupt interface between two stoichiometric slabs in vacuum, at 0 K, with the film strained to the substrate. Indices are on the axes of each space group's standard setting. Each crystal was relaxed beforehand in r²SCAN+rVV10 in VASP. The learned potential PET-MAD ranked its faces and endings, and with D3 chose the arrangement, and but for magnetic metals and some other magnets set the film's thinning and inner displacements and each slab's far face, which DFT holds as they are. r²SCAN+rVV10 in our DFT code (PAW, 480 eV, dipole correction) relaxed up to 6 Å on each side of the interface, and the same atoms of each slab alone, for up to three pairs of endings. The values are those of the pair with the highest work of separation less the cost of its two cuts, which is the potential's less what the bare slabs gain in DFT. Band edges are those of the unstrained bulk crystals in HSE06, plus any spin–orbit shift from r²SCAN in VASP, lined up by the atoms' potentials in each slab's middle, and followed to the interface along any field there.", "check_against_measurements": {"summary": "The valence offsets were compared with published measurements on 103 pairs, whatever face was measured, and the conduction offsets on 40, many of them derived from measured gaps. They were 0.91 and 0.93 eV off (root mean square). Half of the valence offsets were within 0.38 eV, but 19 missed by over 1 eV, and the worst by 3.9 eV. Sorted afterwards, those with a face that is said to be made neutral by a partly filled plane, or with a warning of a field, did no better than predicting no change, and those with a gap of over 6 eV were about 1.2 eV off. The work and the dipole are unchecked. About a fifth of the library was added after this comparison: most of its magnets, ordered alloys and semimetals, every crystal of over 24 atoms, and those with Pr, Nd or a noble gas.", "properties": {"valence offset": {"bar": "missed, with a mean error in a change of 0.92 eV, against a bar of 0.35 and 1.76 for predicting no change", "least_change_taken_as_resolved": "0.95 eV"}, "conduction offset": {"bar": "missed, with a mean error in a change of 0.70 eV, against a bar of 0.35 and 1.42 for predicting no change", "least_change_taken_as_resolved": "0.95 eV"}}}, "known_limit": "Our DFT code often warns that a k-mesh, which is shifted off Γ, lacks the crystal's symmetry. For 107 bulk crystals with that warning, the HSE06 gaps were within 0.1 eV of VASP's. Its effect on the slabs is untested.", "warnings": ["Nothing tests how far the two crystals would react in time, or whether this interface could be grown. Other faces, endings or oxygen contents can give very different values."], "caution": "Some of these results are doubtful; see the notes after them.", "substrate": {"formula": "ZnGa2Te4", "space_group": "I-4", "lattice_lengths_A": [5.977, 5.977, 11.822], "face": "(100)", "cells_in_the_ending": 1, "outer_planes_before_relaxing": "Te₂, ZnGa₂ at 1.6 Å, Te₄ at 3.1 Å (the cut goes through a plane of Te₄, and leaves it partly filled, with Te₂)", "on_the_relaxed_bare_face": "each element's outermost atom lies at a depth of 0.0 Å for Te, 1.5 Å for Ga and 2.0 Å for Zn", "hse06_gap_eV": 1.54, "r2scan_rvv10_gap_without_spin_orbit_coupling_eV": 1.39, "spin_orbit_coupling_included": true, "bare_ionisation_energy_eV": 5.7, "bare_electron_affinity_eV": 4.16}, "film": {"formula": "LiBr", "space_group": "Fm-3m", "lattice_lengths_A": [5.442, 5.442, 5.442], "face": "(100)", "cells_in_the_ending": 1, "outer_planes_before_relaxing": "LiBr, LiBr at 2.7 Å", "on_the_relaxed_bare_face": "each element's outermost atom lies at a depth of 0.0 Å for Br and 0.3 Å for Li", "note": "The lattice lengths are the unstrained crystal's, and the bare levels the strained film's.", "hse06_gap_eV": 6.13, "r2scan_rvv10_gap_without_spin_orbit_coupling_eV": 5.91, "spin_orbit_coupling_included": true, "bare_ionisation_energy_eV": 7.15, "bare_electron_affinity_eV": 1.02}, "fit": "10 cells of LiBr(100) on 2 of ZnGa₂Te₄(100), with [021] along [001], in 141.3 Å² and 252 atoms; the film is strained by −1.8% and −2.8% in the plane and +1.8% along its normal", "values": {"valence_offset_eV": -1.35, "conduction_offset_eV": 3.25, "work_of_separation_J_per_m2": 0.12, "shortest_distance_across_A": 3.68, "interface_dipole_eV": 0.11, "alignment": "straddling (type I), with the lower conduction edge in ZnGa₂Te₄ and the higher valence edge in ZnGa₂Te₄"}, "standard_errors": {}, "definitions": {"valence_offset_eV": "The film's valence edge less the substrate's.", "conduction_offset_eV": "The film's conduction edge less the substrate's.", "work_of_separation_J_per_m2": "The energy to part the interface into two relaxed slabs, with the film still strained.", "shortest_distance_across_A": "The shortest distance between an atom of the substrate and one of the film.", "interface_dipole_eV": "How far joining raises the film's levels against the substrate's, from where a common vacuum level puts them."}, "search": ["the learned potential PET-MAD, with D3's dispersion, relaxed 32 placings, and has a work of separation of 0.12 J/m² for this one", "ZnGa₂Te₄ ends, before relaxing and in one cell of its face, in Te₂, ZnGa₂ at 1.6 Å, Te₄ at 3.1 Å (the cut goes through a plane of Te₄, and leaves it partly filled, with Te₂)", "LiBr ends, before relaxing and in one cell of its face, in LiBr, LiBr at 2.7 Å"], "other_endings": [], "bonding": "shortest distance across 3.68 Å (Br–Te, the film's atom first); contacts within 1.17 times their covalent radii and 0.7 Å of both atoms' shortest: none", "structure": {"cell_A": [[0.0, 11.822, 0.0], [-11.955, 0.0, 0.0], [0.0, 0.0, 57.6]], "symbols": "Te Te Zn Ga Ga Te Te Te Te Zn Ga Ga Te Te Te Te Zn Ga Ga Te Te Te Te Zn Ga Ga Te Te Te Te Zn Ga Ga Te Te Te Te Zn Ga Ga Te Te Te Te Zn Ga Ga Te Te Te Te Zn Ga Ga Te Te Te Te Zn Ga Ga Te Te Te Te Zn Ga Ga Te Te Te Te Zn Ga Ga Te Te Te Te Zn Ga Ga Te Te Te Te Zn Ga Ga Te Te Te Te Zn Ga Ga Te Te Te Te Zn Ga Ga Te Te Te Te Zn Ga Ga Te Te Li Br Li Br Li Br Li Br Li Br Li Br Li Br Li Br Li Br Li Br Li Br Li Br Li Br Li Br Li Br Li Br Li Br Li Br Li Br Li Br Li Br Li Br Li Br Li Br Li Br Li Br Li Br Li Br Li Br Li Br Li Br Li Br Li Br Li Br Li Br Li Br Li Br Li Br Li Br Li Br Li Br Li Br Li Br Li Br Li Br Li Br Li Br Li Br Li Br Li Br Li Br Li Br Li Br Li Br Li Br Li Br Li Br Li Br Li Br Li Br Li Br Li Br Li Br Li Br Li Br Li Br Li Br Li Br Li Br Li Br", "substrate_atoms": 112, "positions_from_the_learned_potential_A": [[-1.44, 7.31, 6.62], [-4.54, 10.42, 6.71], [-2.61, 6.39, 8.64], [-3.36, 11.37, 8.71], [-0.04, 8.8, 8.13], [-4.56, 1.61, 9.71], [-1.4, 4.33, 9.73], [-1.49, 10.18, 9.97], [-4.48, 7.57, 9.97], [-11.95, 0.04, 11.36], [-11.95, 5.9, 11.34], [-2.97, 2.97, 11.35], [-1.58, 7.49, 12.74], [-4.38, 10.25, 12.76], [-4.58, 4.33, 12.93], [-1.41, 1.58, 12.95], [-2.99, 5.91, 14.34], [-2.99, 11.82, 14.34], [-0.0, 8.87, 14.34], [-4.57, 1.58, 15.73], [-1.39, 4.33, 15.75], [-1.6, 10.25, 15.92], [-4.4, 7.49, 15.94], [-0.0, 11.82, 17.33], [-0.0, 5.91, 17.33], [-2.99, 2.96, 17.33], [-1.58, 7.49, 18.72], [-4.38, 10.25, 18.74], [-4.58, 4.33, 18.91], [-1.41, 1.58, 18.92], [-2.99, 5.91, 20.32], [-2.99, 11.82, 20.32], [-0.0, 8.87, 20.32], [-4.57, 1.58, 21.71], [-1.39, 4.33, 21.73], [-1.6, 10.25, 21.9], [-4.4, 7.49, 21.91], [-0.0, 11.82, 23.31], [-0.0, 5.91, 23.31], [-2.99, 2.96, 23.31], [-1.58, 7.49, 24.7], [-4.38, 10.25, 24.71], [-4.58, 4.33, 24.89], [-1.41, 1.58, 24.9], [-3.0, 5.95, 26.29], [-3.0, 11.81, 26.3], [-0.01, 8.87, 26.29], [-4.51, 1.64, 27.65], [-1.49, 4.27, 27.65], [-1.59, 10.24, 27.91], [-4.4, 7.53, 27.93], [-6.36, 0.47, 29.0], [-5.61, 5.45, 28.9], [-2.97, 2.89, 29.47], [-4.43, 4.5, 30.89], [-1.54, 1.42, 30.97], [-7.42, 7.31, 6.62], [-10.52, 10.42, 6.71], [-8.59, 6.39, 8.64], [-9.34, 11.37, 8.71], [-6.01, 8.8, 8.13], [-10.54, 1.61, 9.71], [-7.38, 4.33, 9.73], [-7.47, 10.18, 9.97], [-10.46, 7.57, 9.97], [-5.97, 0.04, 11.36], [-5.97, 5.9, 11.34], [-8.95, 2.97, 11.35], [-7.56, 7.49, 12.74], [-10.36, 10.25, 12.76], [-10.56, 4.33, 12.93], [-7.39, 1.58, 12.95], [-8.97, 5.91, 14.34], [-8.97, 11.82, 14.34], [-5.98, 8.87, 14.34], [-10.55, 1.58, 15.73], [-7.37, 4.33, 15.75], [-7.57, 10.25, 15.92], [-10.37, 7.49, 15.94], [-5.98, 11.82, 17.33], [-5.98, 5.91, 17.33], [-8.97, 2.96, 17.33], [-7.56, 7.49, 18.72], [-10.36, 10.25, 18.74], [-10.56, 4.33, 18.91], [-7.39, 1.58, 18.92], [-8.97, 5.91, 20.32], [-8.97, 11.82, 20.32], [-5.98, 8.87, 20.32], [-10.55, 1.58, 21.71], [-7.37, 4.33, 21.73], [-7.57, 10.25, 21.9], [-10.37, 7.49, 21.91], [-5.98, 11.82, 23.31], [-5.98, 5.91, 23.31], [-8.97, 2.96, 23.31], [-7.56, 7.49, 24.7], [-10.36, 10.25, 24.71], [-10.56, 4.33, 24.89], [-7.39, 1.58, 24.9], [-8.99, 5.96, 26.29], [-8.97, 11.81, 26.3], [-5.99, 8.88, 26.29], [-10.45, 1.66, 27.68], [-7.5, 4.27, 27.67], [-7.57, 10.24, 27.91], [-10.39, 7.52, 27.95], [-0.38, 0.48, 28.96], [-11.6, 5.45, 28.95], [-8.93, 2.89, 29.54], [-10.39, 4.52, 30.96], [-7.52, 1.38, 31.03], [-5.24, 10.34, 50.72], [-6.44, 7.98, 50.98], [-6.42, 7.98, 48.24], [-5.24, 10.34, 48.15], [-8.83, 9.16, 45.43], [-6.44, 7.98, 45.43], [-6.44, 7.98, 42.66], [-8.83, 9.16, 42.66], [-8.83, 9.16, 39.89], [-6.44, 7.98, 39.89], [-6.43, 7.98, 37.05], [-8.83, 9.15, 37.16], [-8.83, 9.14, 34.58], [-6.44, 7.95, 34.26], [-1.66, 11.52, 50.72], [-2.85, 9.16, 50.98], [-2.84, 9.17, 48.24], [-1.65, 11.52, 48.15], [-5.24, 10.34, 45.43], [-2.85, 9.16, 45.43], [-2.85, 9.16, 42.66], [-5.24, 10.34, 42.66], [-5.24, 10.34, 39.89], [-2.85, 9.16, 39.89], [-2.85, 9.16, 37.06], [-5.23, 10.33, 37.15], [-5.23, 10.32, 34.57], [-2.85, 9.15, 34.3], [-10.03, 0.88, 50.72], [-11.22, 10.34, 50.98], [-11.21, 10.35, 48.24], [-10.02, 0.88, 48.15], [-1.66, 11.53, 45.43], [-11.22, 10.34, 45.43], [-11.22, 10.34, 42.66], [-1.66, 11.53, 42.66], [-1.66, 11.53, 39.89], [-11.22, 10.34, 39.89], [-11.22, 10.35, 37.03], [-1.66, 11.51, 37.15], [-1.66, 11.51, 34.55], [-11.22, 10.35, 34.27], [-4.05, 6.8, 50.72], [-5.25, 4.43, 50.98], [-5.23, 4.44, 48.24], [-4.04, 6.8, 48.15], [-7.63, 5.62, 45.43], [-5.24, 4.43, 45.43], [-5.24, 4.43, 42.66], [-7.63, 5.62, 42.66], [-7.63, 5.62, 39.89], [-5.24, 4.43, 39.89], [-5.25, 4.43, 37.11], [-7.64, 5.62, 37.16], [-7.64, 5.62, 34.58], [-5.25, 4.42, 34.45], [-0.46, 7.98, 50.72], [-1.66, 5.61, 50.98], [-1.64, 5.62, 48.24], [-0.45, 7.98, 48.15], [-4.05, 6.8, 45.43], [-1.66, 5.62, 45.43], [-1.66, 5.62, 42.66], [-4.05, 6.8, 42.66], [-4.05, 6.8, 39.89], [-1.66, 5.62, 39.89], [-1.65, 5.61, 37.05], [-4.04, 6.8, 37.15], [-4.05, 6.8, 34.57], [-1.66, 5.59, 34.28], [-8.83, 9.16, 50.72], [-10.03, 6.79, 50.98], [-10.01, 6.8, 48.24], [-8.82, 9.16, 48.15], [-0.46, 7.98, 45.43], [-10.02, 6.8, 45.43], [-10.02, 6.8, 42.66], [-0.46, 7.98, 42.66], [-0.46, 7.98, 39.89], [-10.02, 6.8, 39.89], [-10.03, 6.8, 37.07], [-0.46, 7.98, 37.14], [-0.47, 7.98, 34.56], [-10.03, 6.79, 34.33], [-2.85, 3.25, 50.72], [-4.05, 0.88, 50.98], [-4.03, 0.89, 48.24], [-2.84, 3.25, 48.15], [-6.44, 2.07, 45.43], [-4.05, 0.89, 45.43], [-4.05, 0.89, 42.66], [-6.44, 2.07, 42.66], [-6.44, 2.07, 39.89], [-4.05, 0.89, 39.89], [-4.05, 0.89, 37.05], [-6.44, 2.06, 37.16], [-6.44, 2.05, 34.54], [-4.05, 0.89, 34.31], [-11.22, 4.43, 50.72], [-0.46, 2.06, 50.98], [-0.45, 2.07, 48.24], [-11.21, 4.43, 48.15], [-2.85, 3.25, 45.43], [-0.46, 2.07, 45.43], [-0.46, 2.07, 42.66], [-2.85, 3.25, 42.66], [-2.85, 3.25, 39.89], [-0.46, 2.07, 39.89], [-0.45, 2.07, 37.11], [-2.85, 3.25, 37.18], [-2.83, 3.23, 34.61], [-0.43, 2.07, 34.45], [-7.64, 5.61, 50.72], [-8.83, 3.25, 50.98], [-8.81, 3.25, 48.24], [-7.63, 5.61, 48.15], [-11.22, 4.43, 45.43], [-8.83, 3.25, 45.43], [-8.83, 3.25, 42.66], [-11.22, 4.43, 42.66], [-11.22, 4.43, 39.89], [-8.83, 3.25, 39.89], [-8.83, 3.25, 37.08], [-11.22, 4.44, 37.17], [-11.23, 4.43, 34.58], [-8.83, 3.25, 34.33], [-6.44, 2.07, 50.72], [-7.64, 11.52, 50.98], [-7.62, 11.53, 48.24], [-6.43, 2.07, 48.15], [-10.02, 0.89, 45.43], [-7.63, 11.53, 45.43], [-7.63, 11.53, 42.66], [-10.02, 0.89, 42.66], [-10.02, 0.89, 39.89], [-7.63, 11.53, 39.89], [-7.63, 11.52, 37.09], [-10.02, 0.88, 37.17], [-10.02, 0.86, 34.58], [-7.62, 11.49, 34.41]], "relaxed_positions_A": [[-1.44, 7.31, 6.62], [-4.54, 10.42, 6.71], [-2.61, 6.39, 8.64], [-3.36, 11.37, 8.71], [-0.04, 8.8, 8.13], [-4.56, 1.61, 9.71], [-1.4, 4.33, 9.73], [-1.49, 10.18, 9.97], [-4.48, 7.57, 9.97], [-11.95, 0.04, 11.36], [-11.95, 5.9, 11.34], [-2.97, 2.97, 11.35], [-1.58, 7.49, 12.74], [-4.38, 10.25, 12.76], [-4.58, 4.33, 12.93], [-1.41, 1.58, 12.95], [-2.99, 5.91, 14.34], [-2.99, 11.82, 14.34], [0.0, 8.87, 14.34], [-4.57, 1.58, 15.73], [-1.39, 4.33, 15.75], [-1.6, 10.25, 15.92], [-4.4, 7.49, 15.94], [0.0, 11.82, 17.33], [0.0, 5.91, 17.33], [-2.99, 2.96, 17.33], [-1.58, 7.49, 18.72], [-4.38, 10.25, 18.74], [-4.58, 4.33, 18.91], [-1.41, 1.58, 18.92], [-2.99, 5.91, 20.32], [-2.99, 11.82, 20.32], [0.0, 8.87, 20.32], [-4.57, 1.58, 21.71], [-1.39, 4.33, 21.73], [-1.6, 10.25, 21.9], [-4.4, 7.49, 21.91], [0.0, 11.82, 23.31], [0.0, 5.91, 23.31], [-2.99, 2.96, 23.31], [-1.58, 7.49, 24.7], [-4.38, 10.25, 24.71], [-4.58, 4.33, 24.89], [-1.41, 1.58, 24.9], [-3.0, 5.96, 26.29], [-3.0, 11.8, 26.3], [-0.01, 8.87, 26.29], [-4.5, 1.65, 27.64], [-1.5, 4.28, 27.66], [-1.58, 10.24, 27.9], [-4.41, 7.53, 27.94], [-6.34, 0.48, 29.0], [-5.61, 5.45, 28.9], [-2.96, 2.87, 29.47], [-4.42, 4.51, 30.88], [-1.56, 1.39, 30.96], [-7.42, 7.31, 6.62], [-10.52, 10.42, 6.71], [-8.59, 6.39, 8.64], [-9.34, 11.37, 8.71], [-6.01, 8.8, 8.13], [-10.54, 1.61, 9.71], [-7.38, 4.33, 9.73], [-7.47, 10.18, 9.97], [-10.46, 7.57, 9.97], [-5.97, 0.04, 11.36], [-5.97, 5.9, 11.34], [-8.95, 2.97, 11.35], [-7.56, 7.49, 12.74], [-10.36, 10.25, 12.76], [-10.56, 4.33, 12.93], [-7.39, 1.58, 12.95], [-8.97, 5.91, 14.34], [-8.97, 11.82, 14.34], [-5.98, 8.87, 14.34], [-10.55, 1.58, 15.73], [-7.37, 4.33, 15.75], [-7.57, 10.25, 15.92], [-10.37, 7.49, 15.94], [-5.98, 11.82, 17.33], [-5.98, 5.91, 17.33], [-8.97, 2.96, 17.33], [-7.56, 7.49, 18.72], [-10.36, 10.25, 18.74], [-10.56, 4.33, 18.91], [-7.39, 1.58, 18.92], [-8.97, 5.91, 20.32], [-8.97, 11.82, 20.32], [-5.98, 8.87, 20.32], [-10.55, 1.58, 21.71], [-7.37, 4.33, 21.73], [-7.57, 10.25, 21.9], [-10.37, 7.49, 21.91], [-5.98, 11.82, 23.31], [-5.98, 5.91, 23.31], [-8.97, 2.96, 23.31], [-7.56, 7.49, 24.7], [-10.36, 10.25, 24.71], [-10.56, 4.33, 24.89], [-7.39, 1.58, 24.9], [-8.98, 5.96, 26.29], [-8.97, 11.81, 26.3], [-5.99, 8.88, 26.29], [-10.44, 1.66, 27.67], [-7.5, 4.28, 27.68], [-7.56, 10.24, 27.91], [-10.4, 7.52, 27.95], [-0.36, 0.48, 28.96], [-11.6, 5.45, 28.95], [-8.93, 2.89, 29.55], [-10.37, 4.55, 30.95], [-7.55, 1.35, 31.03], [-5.24, 10.33, 50.77], [-6.44, 7.97, 51.02], [-6.42, 7.98, 48.29], [-5.24, 10.33, 48.19], [-8.83, 9.15, 45.47], [-6.44, 7.97, 45.47], [-6.44, 7.97, 42.7], [-8.83, 9.15, 42.7], [-8.83, 9.15, 39.93], [-6.44, 7.97, 39.93], [-6.44, 7.97, 37.06], [-8.83, 9.15, 37.17], [-8.83, 9.14, 34.56], [-6.44, 7.96, 34.27], [-1.66, 11.52, 50.77], [-2.85, 9.15, 51.02], [-2.84, 9.16, 48.29], [-1.65, 11.52, 48.19], [-5.24, 10.34, 45.47], [-2.85, 9.15, 45.47], [-2.85, 9.15, 42.7], [-5.24, 10.34, 42.7], [-5.24, 10.34, 39.93], [-2.85, 9.15, 39.93], [-2.85, 9.16, 37.08], [-5.24, 10.33, 37.17], [-5.23, 10.33, 34.56], [-2.85, 9.15, 34.31], [-10.03, 0.88, 50.77], [-11.22, 10.33, 51.02], [-11.2, 10.34, 48.29], [-10.02, 0.88, 48.19], [-1.66, 11.52, 45.47], [-11.22, 10.34, 45.47], [-11.22, 10.34, 42.7], [-1.66, 11.52, 42.7], [-1.66, 11.52, 39.93], [-11.22, 10.34, 39.93], [-11.22, 10.34, 37.05], [-1.66, 11.51, 37.17], [-1.66, 11.52, 34.53], [-11.22, 10.34, 34.27], [-4.05, 6.79, 50.77], [-5.24, 4.42, 51.02], [-5.23, 4.43, 48.29], [-4.04, 6.79, 48.19], [-7.63, 5.61, 45.47], [-5.24, 4.43, 45.47], [-5.24, 4.43, 42.7], [-7.63, 5.61, 42.7], [-7.63, 5.61, 39.93], [-5.24, 4.43, 39.93], [-5.25, 4.42, 37.13], [-7.64, 5.62, 37.18], [-7.64, 5.61, 34.57], [-5.25, 4.42, 34.46], [-0.46, 7.97, 50.77], [-1.66, 5.6, 51.02], [-1.64, 5.61, 48.29], [-0.45, 7.97, 48.19], [-4.05, 6.79, 45.47], [-1.66, 5.61, 45.47], [-1.66, 5.61, 42.7], [-4.05, 6.79, 42.7], [-4.05, 6.79, 39.93], [-1.66, 5.61, 39.93], [-1.65, 5.61, 37.06], [-4.04, 6.8, 37.17], [-4.04, 6.79, 34.55], [-1.66, 5.59, 34.28], [-8.83, 9.15, 50.77], [-10.03, 6.79, 51.02], [-10.01, 6.79, 48.29], [-8.82, 9.15, 48.19], [-0.46, 7.97, 45.47], [-10.02, 6.79, 45.47], [-10.02, 6.79, 42.7], [-0.46, 7.97, 42.7], [-0.46, 7.97, 39.93], [-10.02, 6.79, 39.93], [-10.03, 6.79, 37.09], [-0.46, 7.97, 37.15], [-0.47, 7.97, 34.55], [-10.03, 6.79, 34.33], [-2.85, 3.24, 50.77], [-4.05, 0.87, 51.02], [-4.03, 0.88, 48.29], [-2.84, 3.24, 48.19], [-6.44, 2.06, 45.47], [-4.05, 0.88, 45.47], [-4.05, 0.88, 42.7], [-6.44, 2.06, 42.7], [-6.44, 2.06, 39.93], [-4.05, 0.88, 39.93], [-4.05, 0.88, 37.06], [-6.44, 2.05, 37.17], [-6.44, 2.06, 34.49], [-4.05, 0.89, 34.31], [-11.22, 4.42, 50.77], [-0.46, 2.06, 51.02], [-0.45, 2.06, 48.29], [-11.21, 4.42, 48.19], [-2.85, 3.24, 45.47], [-0.46, 2.06, 45.47], [-0.46, 2.06, 42.7], [-2.85, 3.24, 42.7], [-2.85, 3.24, 39.93], [-0.46, 2.06, 39.93], [-0.45, 2.06, 37.12], [-2.85, 3.24, 37.19], [-2.84, 3.23, 34.59], [-0.44, 2.06, 34.47], [-7.63, 5.61, 50.77], [-8.83, 3.24, 51.02], [-8.81, 3.25, 48.29], [-7.63, 5.61, 48.19], [-11.22, 4.43, 45.47], [-8.83, 3.24, 45.47], [-8.83, 3.24, 42.7], [-11.22, 4.43, 42.7], [-11.22, 4.43, 39.93], [-8.83, 3.24, 39.93], [-8.83, 3.24, 37.08], [-11.22, 4.44, 37.18], [-11.23, 4.42, 34.54], [-8.83, 3.24, 34.33], [-6.44, 2.06, 50.77], [-7.64, 11.51, 51.02], [-7.62, 11.52, 48.29], [-6.43, 2.06, 48.19], [-10.02, 0.88, 45.47], [-7.63, 11.52, 45.47], [-7.63, 11.52, 42.7], [-10.02, 0.88, 42.7], [-10.02, 0.88, 39.93], [-7.63, 11.52, 39.93], [-7.63, 11.52, 37.11], [-10.02, 0.87, 37.19], [-10.02, 0.87, 34.56], [-7.63, 11.49, 34.41]], "largest_force_eV_per_A": 0.029}, "notes_on_the_results": {"warnings": ["ZnGa₂Te₄'s bare levels, and so the dipole, are those of its partly filled plane, and may be far from a real surface's. So may the line-up, where the crystals hardly bond."]}, "run_times": ["structure search with the learned potential PET-MAD and D3 (252 atoms): 393 s on 16 vCPUs (AMD EPYC).", "r²SCAN+rVV10 potentials and edges of a bulk crystal in our DFT code, 2 runs (2 to 7 atoms): 5 to 7 s each on 16 vCPUs (AMD EPYC).", "HSE06 band edges of a bulk crystal in our DFT code, 2 runs (2 to 7 atoms): 5 to 13 s each on 16 vCPUs (AMD EPYC).", "r²SCAN+rVV10 relaxation of a slab in our DFT code, 3 runs (112 to 252 atoms): 63 to 645 s each on 16 vCPUs (AMD EPYC, Intel Xeon).", "r²SCAN+rVV10 single point of a slab in our DFT code, 3 runs (112 to 252 atoms): 44 to 554 s each on 16 vCPUs (AMD EPYC, Intel Xeon)."]}